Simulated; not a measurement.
{"series": "Ordered monolayers: R = undec-10-enyl; bare Ir(111); 3.93 molecules per nm²", "what_changes": "the head", "about": "These values are gathered from the members' own records, and the series may have further members that aren't given here. A pair of members is compared in the methods that have both. The methods disagree on it if two put it in opposite orders, each by more than any stated margin, and it's otherwise too close to tell if one is within that margin. Signs are counted likewise. A percentage is null where the mean size is within the margin. Agreement between methods doesn't show that they're right.", "quantities": [{"quantity": "the energy of the equation, per molecule, in eV", "methods_and_checks": ["Plane-wave PAW DFT in VASP 6.6.1, at 0 K with no vibrations. rev-vdW-DF2 relaxed the structures, and r²SCAN+rVV10, optB88-vdW and BEEF-vdW are single points on those. These calculations missed our marks against measured monolayers, as their changes of work function are off by 69 to 87%, mostly too negative, and their energies are unchecked. A second, harder search of 55 random layers found a packing over 0.1 eV lower for 3 of them, by up to 0.3 eV (16%). It moved their changes of work function, which depend strongly on the packing, by about 0.14 eV (12%) on average, and by up to 1.6 eV."], "members": [{"member": "R–COOH → RCOO* + ½ H₂", "rev-vdW-DF2": -1.57, "r²SCAN+rVV10": -1.73, "optB88-vdW": -1.98, "BEEF-vdW": -1.17}, {"member": "R–PO(OH)₂ → RPO₃H* + ½ H₂", "rev-vdW-DF2": -2.08, "r²SCAN+rVV10": -2.32, "optB88-vdW": -2.53, "BEEF-vdW": -1.43}, {"member": "R–SH → RS* + ½ H₂", "rev-vdW-DF2": -2.61, "r²SCAN+rVV10": -2.78, "optB88-vdW": -2.88, "BEEF-vdW": -2.02}], "agreement": {"margin": 0.1, "all methods": {"on_each_member's_sign": {"agree": 3, "disagree": 0}, "on_each_pair's_order": {"agree": 3, "disagree": 0}}, "r²SCAN+rVV10 against rev-vdW-DF2": {"on_each_member's_sign": {"agree": 3, "disagree": 0}, "on_each_pair's_order": {"agree": 3, "disagree": 0}, "mean_difference": -0.19, "mean_absolute_difference_as_percent_of_the_mean_size": 9.1, "mean_absolute_difference_in_changes_between_members_as_percent_of_their_mean_size": 7.7}, "optB88-vdW against rev-vdW-DF2": {"on_each_member's_sign": {"agree": 3, "disagree": 0}, "on_each_pair's_order": {"agree": 3, "disagree": 0}, "mean_difference": -0.377, "mean_absolute_difference_as_percent_of_the_mean_size": 18.1, "mean_absolute_difference_in_changes_between_members_as_percent_of_their_mean_size": 17.3}, "BEEF-vdW against rev-vdW-DF2": {"on_each_member's_sign": {"agree": 3, "disagree": 0}, "on_each_pair's_order": {"agree": 3, "disagree": 0}, "mean_difference": 0.547, "mean_absolute_difference_as_percent_of_the_mean_size": 26.2, "mean_absolute_difference_in_changes_between_members_as_percent_of_their_mean_size": 24.0}}}, {"quantity": "the change of work function, in eV", "methods_and_checks": ["Plane-wave PAW DFT in VASP 6.6.1, at 0 K with no vibrations. rev-vdW-DF2 relaxed the structures, and r²SCAN+rVV10, optB88-vdW and BEEF-vdW are single points on those. These calculations missed our marks against measured monolayers, as their changes of work function are off by 69 to 87%, mostly too negative, and their energies are unchecked. A second, harder search of 55 random layers found a packing over 0.1 eV lower for 3 of them, by up to 0.3 eV (16%). It moved their changes of work function, which depend strongly on the packing, by about 0.14 eV (12%) on average, and by up to 1.6 eV."], "members": [{"member": "R–COOH → RCOO* + ½ H₂", "rev-vdW-DF2": -1.79, "r²SCAN+rVV10": -1.78, "optB88-vdW": -1.74, "BEEF-vdW": -1.63}, {"member": "R–PO(OH)₂ → RPO₃H* + ½ H₂", "rev-vdW-DF2": -1.86, "r²SCAN+rVV10": -1.82, "optB88-vdW": -1.81, "BEEF-vdW": -1.7}, {"member": "R–SH → RS* + ½ H₂", "rev-vdW-DF2": -1.7, "r²SCAN+rVV10": -1.67, "optB88-vdW": -1.65, "BEEF-vdW": -1.55}], "agreement": {"margin": 0.3, "all methods": {"on_each_member's_sign": {"agree": 3, "disagree": 0}, "on_each_pair's_order": {"agree": 0, "disagree": 0, "too_close_to_tell": 3}}, "r²SCAN+rVV10 against rev-vdW-DF2": {"on_each_member's_sign": {"agree": 3, "disagree": 0}, "on_each_pair's_order": {"agree": 0, "disagree": 0, "too_close_to_tell": 3}, "mean_difference": 0.0267, "mean_absolute_difference_as_percent_of_the_mean_size": 1.5, "mean_absolute_difference_in_changes_between_members_as_percent_of_their_mean_size": null}, "optB88-vdW against rev-vdW-DF2": {"on_each_member's_sign": {"agree": 3, "disagree": 0}, "on_each_pair's_order": {"agree": 0, "disagree": 0, "too_close_to_tell": 3}, "mean_difference": 0.05, "mean_absolute_difference_as_percent_of_the_mean_size": 2.8, "mean_absolute_difference_in_changes_between_members_as_percent_of_their_mean_size": null}, "BEEF-vdW against rev-vdW-DF2": {"on_each_member's_sign": {"agree": 3, "disagree": 0}, "on_each_pair's_order": {"agree": 0, "disagree": 0, "too_close_to_tell": 3}, "mean_difference": 0.157, "mean_absolute_difference_as_percent_of_the_mean_size": 8.8, "mean_absolute_difference_in_changes_between_members_as_percent_of_their_mean_size": null}}}]}